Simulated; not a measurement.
{"material": "C2/m CuAl(001) on I4/mmm BaO₂(001)", "family": "metals on semiconductors and insulators", "design": {"substrate": "BaO2", "film": "CuAl", "fit": 1}, "method": "One abrupt interface between two stoichiometric slabs in vacuum, at 0 K, with the film strained to the substrate. Indices are on the axes of each space group's standard setting. Each crystal was relaxed beforehand in r²SCAN+rVV10 in VASP. The learned potential PET-MAD ranked its faces and endings, and with D3 chose the arrangement, and but for magnetic metals and some other magnets set the film's thinning and inner displacements and each slab's far face, which DFT holds as they are. r²SCAN+rVV10 in our DFT code (PAW, 480 eV, dipole correction) relaxed up to 6 Å on each side of the interface, and the same atoms of each slab alone, for up to three pairs of endings. The values are those of the pair with the highest work of separation less the cost of its two cuts, which is the potential's less what the bare slabs gain in DFT. Band edges are those of the unstrained bulk crystals in HSE06, plus any spin–orbit shift from r²SCAN in VASP, lined up by the atoms' potentials in each slab's middle, and followed to the interface along any field there.", "check_against_measurements": {"summary": "The barriers were compared with published measurements on 249 pairs, whatever face was measured and with a pair's two barriers related by its measured gap, and were 0.45 eV off for electrons and 0.53 for holes (root mean square), with the largest misses on wide gaps. Their differences between two substrates under one metal beat predicting none, though for electrons only narrowly without the gaps of over 5 eV, but those between two metals on one substrate didn't: they were 0.44 eV off against 0.38, though 70% of those measured at 0.2 eV or more had the right sign. The works were compared with those of 62 pairs, mostly from liquid drops on ceramics or glass and then raised by 28% (the median by which the solid metals' calculated surface energies exceed their liquids' measured surface tensions), and were 0.76 J/m² too high on average, most of all on nitrides, SiC and diamond, and their differences were worse than predicting none (1.04 against 0.54 J/m²). The dipole is unchecked. Where two metals' barriers were calculated to differ by 0.65 eV or more, the measured difference was typically a third of that, so a ranking of metals is the calculation's, and may not hold in real contacts. The 25 electron barriers that were calculated at 0.6 eV or less, with 1.5 eV or more for holes, were 0.5 eV too low on average. About a fifth of the library was added after this comparison: most of its magnets, ordered alloys and semimetals, every crystal of over 24 atoms, and those with Pr, Nd or a noble gas. Eleven electron barriers with those metals, seven of them Cr's, were then 0.77 eV off, or 0.43 without Cr on BN, which was 2.2 eV too low. Three more were stopped unfinished.", "properties": {"electron barrier": {"bar": "missed, with an error in a change of substrate of 0.63 eV, against a bar of 0.40 and 1.31 for predicting no change", "least_change_taken_as_resolved": "0.65 eV"}, "hole barrier": {"bar": "missed, with an error in a change of substrate of 0.80 eV, against a bar of 0.40 and 1.71 for predicting no change", "least_change_taken_as_resolved": "0.8 eV"}}, "failed": {"a barrier's change between two metals on one substrate": "an error of 0.44 eV, against a bar of 0.40 and 0.38 for predicting no change", "work of separation": "an error in a change of 1.04 J/m², against a bar of 0.45 and 0.54 for predicting no change"}}, "warnings": ["Nothing tests whether the two crystals would react, or whether this interface could be grown. Other faces, endings or oxygen contents can give very different values."], "caution": "Some of these results are doubtful; see the notes after them.", "substrate": {"formula": "BaO2", "space_group": "I4/mmm", "lattice_lengths_A": [3.79, 3.79, 6.813], "face": "(001)", "cells_in_the_ending": 1, "outer_planes_before_relaxing": "O, Ba at 0.7 Å, O at 1.5 Å", "hse06_gap_eV": 3.86, "r2scan_rvv10_gap_without_spin_orbit_coupling_eV": 2.68, "spin_orbit_coupling_included": true, "bare_ionisation_energy_eV": 5.54, "bare_electron_affinity_eV": 1.68}, "film": {"formula": "CuAl", "space_group": "C2/m", "lattice_lengths_A": [11.932, 4.062, 6.834], "face": "(001)", "cells_in_the_ending": 1, "outer_planes_before_relaxing": "CuAl₂, Cu₂ at 1.3 Å, Al₂ at 2.7 Å", "note": "The lattice lengths are the unstrained crystal's, and the bare levels the strained film's.", "bare_work_function_eV": 3.94}, "fit": "3 cells of CuAl(001) on 5 of BaO₂(001), with [130] along [120], in 71.8 Å² and 180 atoms; the film is strained by +0.4% and −1.6% in the plane and +0.4% along its normal", "values": {"electron_barrier_eV": 3.0, "hole_barrier_eV": 0.86, "work_of_separation_J_per_m2": 4.6, "shortest_distance_across_A": 1.71, "interface_dipole_eV": -0.75}, "standard_errors": {}, "definitions": {"electron_barrier_eV": "The substrate's conduction edge less the Fermi level.", "hole_barrier_eV": "The Fermi level less the substrate's valence edge.", "work_of_separation_J_per_m2": "The energy to part the interface into two relaxed slabs, with the film still strained.", "shortest_distance_across_A": "The shortest distance between an atom of the substrate and one of the film.", "interface_dipole_eV": "How far joining raises the film's levels against the substrate's, from where a common vacuum level puts them."}, "search": ["the learned potential PET-MAD, with D3's dispersion, relaxed 40 placings of 3 pairs of endings, and has a work of separation of 4.87 J/m² for this one", "BaO₂ ends, before relaxing and in one cell of its face, in O, Ba at 0.7 Å, O at 1.5 Å", "CuAl ends, before relaxing and in one cell of its face, in CuAl₂, Cu₂ at 1.3 Å, Al₂ at 2.7 Å"], "other_endings": [], "bonding": "shortest distance across 1.71 Å (Al–O, the film's atom first); contacts within 1.17 times their covalent radii and 0.7 Å of both atoms' shortest: Al–O 15.3 per nm² at 1.71–1.81 Å, Cu–O 2.8 per nm² at 2.08–2.09 Å", "structure": {"cell_A": [[3.79, 7.581, 0.0], [-7.581, 3.79, 0.0], [0.0, 0.0, 50.4]], "symbols": "O Ba O O Ba O O Ba O O Ba O O Ba O O Ba O O Ba O O Ba O O Ba O O Ba O O Ba O O Ba O O Ba O O Ba O O Ba O O Ba O O Ba O O Ba O O Ba O O Ba O O Ba O O Ba O O Ba O O Ba O O Ba O O Ba O O Ba O O Ba O O Ba O O Ba O Cu Cu Al Al Al Cu Cu Al Cu Al Cu Cu Al Al Al Cu Cu Al Cu Al Cu Cu Al Al Al Cu Cu Al Cu Al Cu Cu Al Al Al Cu Cu Al Cu Al Cu Cu Al Al Al Cu Cu Al Cu Al Cu Cu Al Al Al Cu Cu Al Cu Al Cu Cu Al Al Al Cu Cu Al Cu Al Cu Cu Al Al Al Cu Cu Al Cu Al Cu Cu Al Al Al Cu Cu Al Cu Al", "substrate_atoms": 90, "positions_from_the_learned_potential_A": [[-0.0, 7.57, 6.82], [-1.9, 5.67, 7.58], [-3.8, 3.78, 8.31], [-1.9, 5.69, 10.22], [-3.79, 3.78, 10.96], [-1.9, 5.69, 11.69], [-0.0, 7.58, 13.61], [-1.9, 5.69, 14.36], [-3.79, 3.79, 15.1], [-1.9, 5.69, 17.02], [-3.79, 3.79, 17.76], [-1.9, 5.69, 18.51], [-0.0, 7.58, 20.42], [-1.89, 5.7, 21.27], [-3.73, 3.74, 21.88], [-1.87, 5.7, 23.96], [-3.85, 3.91, 24.37], [-2.65, 6.97, 27.41], [-3.79, 3.78, 6.82], [-1.9, 9.46, 7.58], [-3.8, 7.57, 8.31], [-1.9, 9.48, 10.22], [-3.79, 7.57, 10.96], [-1.9, 9.48, 11.69], [-3.79, 3.79, 13.61], [-1.9, 9.48, 14.36], [-3.79, 7.58, 15.1], [-1.9, 9.48, 17.02], [-3.79, 7.58, 17.76], [-1.9, 9.48, 18.51], [-3.79, 3.79, 20.42], [-1.91, 9.47, 21.29], [-3.78, 7.57, 21.89], [-1.92, 9.43, 23.93], [-3.78, 7.54, 24.46], [-3.71, 2.18, 26.66], [-3.79, 7.57, 6.82], [-5.69, 5.67, 7.58], [3.78, 7.57, 8.31], [-5.69, 5.69, 10.22], [3.79, 7.57, 10.96], [-5.69, 5.69, 11.69], [-3.79, 7.58, 13.61], [-5.69, 5.69, 14.36], [-7.58, 3.79, 15.1], [-5.69, 5.69, 17.02], [0.0, 0.0, 17.76], [-5.69, 5.69, 18.51], [-3.79, 7.58, 20.42], [-5.69, 5.69, 21.28], [-0.05, 0.05, 21.89], [-5.71, 5.74, 23.88], [-3.74, 11.24, 24.45], [-4.64, 4.83, 26.84], [-3.79, 11.36, 6.82], [1.89, 5.67, 7.58], [-0.01, 3.78, 8.31], [1.89, 5.69, 10.22], [-0.0, 3.78, 10.96], [1.9, 5.69, 11.69], [3.79, 7.58, 13.61], [1.9, 5.69, 14.36], [0.0, 3.79, 15.1], [1.9, 5.69, 17.02], [0.0, 3.79, 17.76], [1.9, 5.69, 18.51], [3.79, 7.58, 20.42], [1.9, 5.67, 21.31], [-0.06, 3.76, 21.88], [1.93, 5.69, 23.98], [0.1, 3.86, 24.43], [2.1, 7.73, 26.86], [-0.0, 3.78, 6.82], [-1.9, 1.88, 7.58], [-0.01, 7.57, 8.31], [-1.9, 1.9, 10.22], [-0.0, 7.57, 10.96], [-1.9, 1.9, 11.69], [-0.0, 3.79, 13.61], [-1.9, 1.9, 14.36], [0.0, 7.58, 15.1], [-1.9, 1.9, 17.02], [0.0, 7.58, 17.76], [-1.9, 1.9, 18.51], [-0.0, 3.79, 20.42], [-1.89, 1.89, 21.08], [0.06, 7.64, 21.89], [-1.77, 1.93, 24.69], [-0.13, 7.55, 24.46], [-0.98, 3.07, 27.19], [-0.71, 9.51, 43.58], [-3.6, 4.34, 43.51], [-2.85, 8.8, 42.44], [-5.51, 3.7, 42.33], [-2.78, 2.51, 41.99], [-3.34, 10.74, 40.69], [-1.17, 9.36, 40.67], [-2.15, 4.82, 39.45], [-2.88, 2.47, 39.41], [-4.88, 3.92, 39.39], [-3.31, 10.75, 38.15], [-1.14, 9.38, 38.06], [-2.93, 2.44, 36.84], [-2.92, 8.78, 36.61], [-5.44, 3.74, 36.38], [-3.44, 4.38, 35.15], [-1.26, 3.02, 35.07], [-3.48, 2.27, 33.82], [-5.48, 3.71, 33.79], [-2.44, 8.94, 33.77], [-3.38, 4.4, 32.48], [-1.23, 3.01, 32.47], [-5.53, 3.65, 31.39], [-2.88, 2.41, 30.84], [-3.04, 8.7, 30.76], [-1.06, 9.37, 29.63], [-3.92, 4.25, 29.77], [-4.65, 3.25, 27.62], [-3.0, 10.87, 29.28], [-2.01, 1.82, 26.4], [0.55, 5.72, 43.58], [1.46, 8.13, 43.51], [-1.58, 5.01, 42.44], [-0.45, 7.49, 42.33], [2.28, 6.3, 41.99], [-2.07, 6.95, 40.69], [0.1, 5.57, 40.67], [-0.88, 1.03, 39.45], [2.17, 6.26, 39.41], [0.18, 7.71, 39.39], [-2.05, 6.95, 38.15], [0.13, 5.59, 38.06], [2.13, 6.23, 36.84], [-1.66, 4.99, 36.61], [-0.39, 7.53, 36.38], [1.61, 8.17, 35.15], [-3.79, 10.6, 35.07], [1.58, 6.06, 33.82], [-0.43, 7.5, 33.79], [-1.17, 5.15, 33.77], [1.68, 8.2, 32.5], [-3.81, 10.59, 32.46], [-0.48, 7.5, 31.33], [2.1, 6.22, 30.85], [-1.69, 5.0, 30.82], [0.27, 5.55, 29.45], [1.02, 7.97, 29.48], [-1.31, 7.11, 28.59], [-3.16, 8.85, 28.14], [2.44, 6.49, 28.0], [-5.77, 5.72, 43.58], [-4.86, 8.13, 43.51], [-0.32, 1.22, 42.44], [0.81, 3.7, 42.33], [-4.04, 6.3, 41.99], [-0.81, 3.16, 40.69], [-6.22, 5.57, 40.67], [-3.41, 8.61, 39.45], [-4.14, 6.26, 39.41], [1.44, 3.92, 39.39], [-0.78, 3.16, 38.15], [-6.19, 5.59, 38.06], [-4.19, 6.23, 36.84], [-0.39, 1.2, 36.61], [0.88, 3.74, 36.38], [-4.7, 8.17, 35.15], [-2.53, 6.81, 35.07], [-4.74, 6.06, 33.82], [0.84, 3.71, 33.79], [0.09, 1.36, 33.77], [-4.66, 8.21, 32.54], [-2.51, 6.81, 32.49], [0.79, 3.69, 31.25], [-4.26, 6.31, 30.97], [-0.54, 1.16, 30.62], [-6.03, 5.58, 29.66], [-5.23, 7.98, 29.22], [0.24, 3.26, 28.41], [-1.91, 4.43, 28.49], [-4.11, 6.05, 27.97]], "relaxed_positions_A": [[-0.0, 7.57, 6.82], [-1.9, 5.67, 7.58], [-3.8, 3.78, 8.31], [-1.9, 5.69, 10.22], [-3.79, 3.78, 10.96], [-1.9, 5.69, 11.69], [0.0, 7.58, 13.61], [-1.9, 5.69, 14.36], [-3.79, 3.79, 15.1], [-1.9, 5.69, 17.02], [-3.79, 3.79, 17.76], [-1.9, 5.69, 18.51], [0.0, 7.58, 20.42], [-1.89, 5.7, 21.23], [-3.74, 3.74, 21.88], [-1.87, 5.7, 23.98], [-3.85, 3.91, 24.35], [-2.66, 6.94, 27.43], [-3.79, 3.78, 6.82], [-1.9, 9.46, 7.58], [-3.8, 7.57, 8.31], [-1.9, 9.48, 10.22], [-3.79, 7.57, 10.96], [-1.9, 9.48, 11.69], [-3.79, 3.79, 13.61], [-1.9, 9.48, 14.36], [-3.79, 7.58, 15.1], [-1.9, 9.48, 17.02], [-3.79, 7.58, 17.76], [-1.9, 9.48, 18.51], [-3.79, 3.79, 20.42], [-1.91, 9.48, 21.24], [-3.79, 7.58, 21.89], [-1.92, 9.43, 23.96], [-3.78, 7.55, 24.42], [-3.72, 2.17, 26.66], [-3.79, 7.57, 6.82], [-5.69, 5.67, 7.58], [3.78, 7.57, 8.31], [-5.69, 5.69, 10.22], [3.79, 7.57, 10.96], [-5.69, 5.69, 11.69], [-3.79, 7.58, 13.61], [-5.69, 5.69, 14.36], [-7.58, 3.79, 15.1], [-5.69, 5.69, 17.02], [0.0, 0.0, 17.76], [-5.69, 5.69, 18.51], [-3.79, 7.58, 20.42], [-5.68, 5.69, 21.23], [-0.05, 0.04, 21.9], [-5.71, 5.75, 23.89], [-3.72, 11.27, 24.43], [-4.71, 4.82, 26.83], [-3.79, 11.36, 6.82], [1.89, 5.67, 7.58], [-0.01, 3.78, 8.31], [1.89, 5.69, 10.22], [-0.0, 3.78, 10.96], [1.9, 5.69, 11.69], [3.79, 7.58, 13.61], [1.9, 5.69, 14.36], [0.0, 3.79, 15.1], [1.9, 5.69, 17.02], [0.0, 3.79, 17.76], [1.9, 5.69, 18.51], [3.79, 7.58, 20.42], [1.9, 5.68, 21.25], [-0.05, 3.77, 21.89], [1.93, 5.7, 24.03], [0.1, 3.86, 24.39], [2.07, 7.75, 26.95], [-0.0, 3.78, 6.82], [-1.9, 1.88, 7.58], [-0.01, 7.57, 8.31], [-1.9, 1.9, 10.22], [-0.0, 7.57, 10.96], [-1.9, 1.9, 11.69], [0.0, 3.79, 13.61], [-1.9, 1.9, 14.36], [0.0, 7.58, 15.1], [-1.9, 1.9, 17.02], [0.0, 7.58, 17.76], [-1.9, 1.9, 18.51], [0.0, 3.79, 20.42], [-1.89, 1.9, 21.05], [0.05, 7.63, 21.9], [-1.76, 1.92, 24.7], [-0.12, 7.56, 24.43], [-1.0, 3.07, 27.23], [-0.74, 9.49, 43.66], [-3.62, 4.32, 43.59], [-2.88, 8.78, 42.52], [-5.54, 3.68, 42.41], [-2.8, 2.49, 42.07], [-3.36, 10.72, 40.78], [-1.19, 9.34, 40.75], [-2.18, 4.8, 39.53], [-2.91, 2.45, 39.49], [-4.9, 3.89, 39.48], [-3.34, 10.72, 38.23], [-1.16, 9.36, 38.14], [-2.95, 2.42, 36.92], [-2.95, 8.76, 36.69], [-5.47, 3.72, 36.46], [-3.47, 4.36, 35.23], [-1.29, 3.0, 35.15], [-3.5, 2.25, 33.9], [-5.51, 3.69, 33.87], [-2.46, 8.92, 33.85], [-3.41, 4.38, 32.53], [-1.22, 3.0, 32.51], [-5.55, 3.64, 31.4], [-2.92, 2.38, 30.92], [-3.06, 8.69, 30.78], [-1.07, 9.36, 29.64], [-3.89, 4.24, 29.78], [-4.67, 3.23, 27.61], [-2.99, 10.87, 29.27], [-2.02, 1.83, 26.41], [0.52, 5.7, 43.66], [1.43, 8.11, 43.59], [-1.61, 4.99, 42.52], [-0.48, 7.47, 42.41], [2.25, 6.28, 42.07], [-2.1, 6.93, 40.78], [0.07, 5.55, 40.75], [-0.91, 1.01, 39.53], [2.15, 6.24, 39.49], [0.15, 7.69, 39.48], [-2.08, 6.93, 38.23], [0.1, 5.57, 38.14], [2.1, 6.21, 36.92], [-1.69, 4.97, 36.69], [-0.41, 7.51, 36.46], [1.59, 8.15, 35.23], [-3.82, 10.58, 35.15], [1.55, 6.04, 33.9], [-0.45, 7.48, 33.87], [-1.2, 5.13, 33.85], [1.65, 8.18, 32.6], [-3.82, 10.58, 32.53], [-0.49, 7.49, 31.34], [2.07, 6.2, 30.89], [-1.69, 4.99, 30.85], [0.26, 5.55, 29.45], [1.04, 7.98, 29.48], [-1.26, 7.13, 28.51], [-3.14, 8.83, 28.15], [2.44, 6.46, 28.01], [-5.8, 5.7, 43.66], [-4.89, 8.11, 43.59], [-0.35, 1.2, 42.52], [0.78, 3.68, 42.41], [-4.07, 6.28, 42.07], [-0.84, 3.14, 40.78], [-6.25, 5.55, 40.75], [-3.44, 8.59, 39.53], [-4.17, 6.24, 39.49], [1.41, 3.89, 39.48], [-0.81, 3.14, 38.23], [-6.22, 5.57, 38.14], [-4.22, 6.21, 36.92], [-0.42, 1.18, 36.69], [0.85, 3.72, 36.46], [-4.73, 8.15, 35.23], [-2.55, 6.79, 35.15], [-4.77, 6.04, 33.9], [0.81, 3.69, 33.87], [0.06, 1.34, 33.85], [-4.69, 8.19, 32.62], [-2.51, 6.8, 32.54], [0.79, 3.68, 31.24], [-4.26, 6.3, 31.0], [-0.55, 1.14, 30.65], [-6.04, 5.56, 29.67], [-5.18, 7.96, 29.22], [0.29, 3.28, 28.36], [-1.86, 4.48, 28.51], [-4.09, 5.98, 27.97]], "largest_force_eV_per_A": 0.018}, "notes_on_the_results": {"known_limit": "The crystals have begun to react or mix, which the values include, where atoms have lost at least half of their shortest bonds to their own crystal and are bonded to the other: 6 O of BaO₂ (from O to Al) and 1 Al of CuAl (from Cu to O). Against measurements of liquid metals on crystals with a gap, this method's works of separation did worse than predicting no change. They are those of ideal, clean faces, and can be many times the measured ones, above all on diamond, SiC and nitrides. Our DFT code often warns that a k-mesh, which is shifted off Γ, lacks the crystal's symmetry. For 107 bulk crystals with that warning, the HSE06 gaps were within 0.1 eV of VASP's. Its effect on the slabs is untested.", "warnings": ["The joined cell has rearranged, moving an atom of O in BaO₂ by 2.6 Å and an atom of Cu in CuAl by 2.3 Å, and another search could end elsewhere."]}, "run_times": ["structure search with the learned potential PET-MAD and D3 (180 atoms): 748 s on 16 vCPUs (AMD EPYC).", "r²SCAN+rVV10 potentials and edges of a bulk crystal in our DFT code (3 atoms): 4 s on 16 vCPUs (Intel Xeon).", "HSE06 band edges of a bulk crystal in our DFT code (3 atoms): 8 s on 16 vCPUs (AMD EPYC).", "r²SCAN+rVV10 relaxation of a slab in our DFT code, 3 runs (90 to 180 atoms): 34 to 415 s each on 16 vCPUs (AMD EPYC).", "r²SCAN+rVV10 single point of a slab in our DFT code, 3 runs (90 to 180 atoms): 50 to 775 s each on 16 vCPUs (AMD EPYC, Intel Xeon)."]}